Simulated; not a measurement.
{"film": "amorphous In–Ga–Zn oxide (In:Ga:Zn = 1:1:2)", "defect": "one F in place of an O", "series": "F atoms in place of O in amorphous In–Ga–Zn oxide (In:Ga:Zn = 1:1:2), from site to site", "method": "Plane-wave PAW DFT in our DFT code, at the one k-point (¼, ¼, ¼) and at the film's own fixed lattice. r²SCAN found the structures, with the middle of a smooth cutoff at 330 eV in the searches and then at 540 eV. HSE06, DD-PBE0 and HISS are single points at those structures, at 510 eV. DD-PBE0 has 1/ε∞ = 0.28 of exact exchange, by the film's calculated ε∞, and HISS is a double range-separated hybrid. An even number of electrons was relaxed without spin, and then tested for a lower magnetic state in r²SCAN, but not in the hybrids. \"HSE06, relaxed\" is no single point, but has each structure converged again in HSE06. At each charge DFT relaxed starting structures about the site. Where a first round of those gave a form of the wanted sort, with an even number of electrons, a learned potential proposed more. The lowest form of that sort was taken, which needn't be the lowest in the cell. Where hops were searched, it then settled, step by step, into any lower minimum that it reaches with its charge kept, either over less than 0.2 eV or, if that minimum is no hop away, by a way no higher than its lowest hop. The film wasn't annealed about it. At +1 it's the ion F⁻ at the chosen O's site, or within 2.5 Å of it. At −1, r²SCAN searched for a form that traps two further electrons on metals, of which one lies within 4.2 Å of that site or of the ion. Where there is none, or the level (+1/−1) lies over the conduction edge, it's a shallow donor as far as this search shows, and any such trap is at most metastable. Its starts had the ion at or beside its site, so that form and level are for an ion that has had no time to diffuse away. Parting into a neutral vacancy and a distant ion is often lower, and is estimated apart, where both were calculated. That adds the vacancy's formation energy to that of the added ion that is its cell's lowest in r²SCAN, with no interaction or barrier. Charge 0 wasn't searched, since all three traps of one electron that we tested gave it to the band in a larger cell. A hop moves the defect by over 1.5 Å, or changes which anions are bonded to each other. It keeps its charge all the way, and in r²SCAN has a barrier back of at least 0.15 eV. Ways on which the charge leaves for a band weren't aimed at, and don't count. A move of under 2.5 Å counts only if the ion both loses a metal and gains one. Changing places with an O was hardly searched. A hop may only cross the void that it's in, and leaving that can take several times as much, so the lowest doesn't show how mobile it is. Its hops were aimed at places between the film's atoms. Most leave its own site vacant, though an O may move in. Those by way of a second vacancy, which may be far lower, weren't searched. A hop's barrier is r²SCAN's highest saddle over the start, with no zero-point energy or correction for images. Where it has several, those within 0.1 eV of that one were tested too, and some lower ones, as where its prefactor is large. Its rate adds the waiting time over any of them that lengthens the wait by a quarter or more in some method. An untested one may still be the slowest. A rate is along that one way, and counts no time in any minimum but the start. A hop's end may fall further. A single hop may be undone, so these aren't the activation energies of diffusion. Climbing-image nudged elastic bands (NEBs) ran towards the likeliest neighbouring minima. A saddle was sought at each hump, and any that converged was relaxed down both sides, until saddles, or NEBs with no hump, joined the two ends, or a few rounds had run. The lowest hops found are given, with each sort of end in turn. Rates are from harmonic transition-state theory with quantum modes and no thermal expansion, times Skodje and Truhlar's tunnelling factor for a parabolic barrier. A prefactor is one saddle's rate divided by exp(−barrier/kT), so it includes the zero-point energy, which the barrier leaves out. Every method's rate has r²SCAN's prefactor, in which any other mode within 15 cm⁻¹ of zero counts as 15. The modes are the whole cell's, at the lower cutoff. Structures and charges are r²SCAN's. A way that was still unjoined after a few rounds of NEBs was dropped, unless those put it under every joined hop, in which case more were run. In, Ga and Zn count as bonded to O, F or N within 2.65, 2.35 and 2.5 Å, and to Cl within 0.35 more. Two anions are bonded within 2.1 Å, or 2.3 with Cl. A metal's count of O leaves out an added O₂. Its bond to O is broken or made if it passes that length by 0.15 Å on both sides.", "film's_making": "The film is modelled by 8 cubic, periodic and stoichiometric cells of 162 atoms, with no surface and no hydrogen of their own. A learned potential cooled each from a melt, at 30 K/ps from 1,900 to 700 K, at no pressure. Most compositions were cooled more slowly, but those like this one then tend to crystallise. r²SCAN relaxed the cells to zero pressure, though a cube keeps a shear stress of about 1 GPa, and aged them: it put a vacancy (neutral, and +2) or a proton at each O, or a hydride beside each metal atom, relaxed, undid that and relaxed again, and kept any form that was over 0.04 eV lower with no O–O or metal–metal bond. A wider search can still find lower ones. A sputtered or ALD film isn't made so, and its structure may differ.", "known_errors": "At 14 sites of seven such defects in two compositions, r²SCAN's search was repeated with about twice the starts and paths. Two, of F and Cl in an O's place, found lower starts and hadn't ended. Of the others' 14 lowest barriers, eight stayed within 0.05 eV, and six fell, by 3 to 23%, so a lower hop is often missed. Converged again in cells four times as large, in r²SCAN at the lower cutoff, 13 barriers moved by 0.06 eV (root mean square; 4% of their mean), and one of them by about 20%. Another, which moves 26 atoms, didn't converge there. At the same structures, 94 r²SCAN barriers, none of them O₂'s, differed in VASP by 0.05 eV (root mean square; 4% of their mean), and the oxide ion's by 9%. Against the RPA at the same structures, 131 barriers of F, Cl, N₂ and the oxide ion differed by 8% in r²SCAN, 4% in HSE06, 5% in DD-PBE0 and 14% in HISS (root mean squares, over their mean of 1.3 eV). These defects' prefactors weren't tested, and nor was the harmonic approximation.", "lab_check": "We know of no measured barrier or rate that is surely this defect's, so these values are unchecked.", "cell": {"atoms": "In18 Ga18 Zn36 O90", "side_Å": 12.81, "film's_density_g/cm³": 5.67}, "site": "cell 1, site 73 (In2Zn2), an O that was chosen at random, apart from its cell's others", "charges": [{"charge": "+1", "start": {"it_is": "a fluoride ion", "its_anions": [{"atom": "F", "its_metals_(and_how_many_O_each_has)": "Zn at 2.25 Å (3 O), Zn at 2.27 Å (3 O), In at 2.29 Å (5 O), In at 2.33 Å (5 O)", "Bader_charge_e": -0.81}]}, "search": "36 relaxations at neighbouring places, 21 NEBs and 25 saddles, some of which may be the same", "hops": [{"hop": "F moves to another place", "its_move_Å": 3.42, "its_metals": {"kept": "Zn", "lost": "In2Zn", "gained": "Zn2"}, "from_its_site_at_the_start_and_the_end_Å": [0.6, 3.2], "an_O_ends_within_1_Å_of_where_it_was": true, "saddles_on_the_way": 3, "film's_change": {"furthest_move": "F by 3.42 Å", "move_over_0.5_Å": "1 F and 2 O", "bonds_broken": "1 In–O and 3 Zn–O", "bonds_made": "1 In–O and 2 Zn–O"}, "saddle": {"its_unstable_mode_moves_most": "F", "its_anions": [{"atom": "F", "its_metals_(and_how_many_O_each_has)": "Zn at 1.99 Å (3 O), In at 2.10 Å (5 O), Zn at 2.26 Å (3 O)", "Bader_charge_e": -0.8}], "atoms_within_3.5_Å_of_the_moving_F_xyz": "F 0.00 0.00 0.00; Zn 1.65 -1.11 0.09; In -1.29 1.64 -0.22; Zn -1.24 -1.77 0.63; O -2.38 -0.27 -0.31; O 2.31 0.50 0.87; O 0.47 -2.58 0.73; O 0.49 2.98 -0.35; Zn 2.25 2.05 -0.29; O 2.42 -1.00 -1.65; O -1.33 1.94 -2.32; O -1.19 2.61 1.64; In -2.17 -1.32 -2.15", "imaginary_wavenumber_cm⁻¹": 118}, "end": {"it_is": "a fluoride ion", "its_anions": [{"atom": "F", "its_metals_(and_how_many_O_each_has)": "Zn at 2.01 Å (3 O), Zn at 2.09 Å (3 O), Zn at 2.11 Å (3 O)", "Bader_charge_e": -0.8}]}, "end_over_the_start_eV": {"r²SCAN": 0.14, "HSE06": 0.13, "DD-PBE0": 0.13, "HISS": 0.15, "HSE06, relaxed": 0.12}, "barrier_eV": {"r²SCAN": 1.66, "HSE06": 1.68, "DD-PBE0": 1.66, "HISS": 1.66, "HSE06, relaxed": 1.68}, "barrier's_range_across_methods": {"eV": 0.02, "percent_of_their_mean": 1}, "repeats": [{"method": "r²SCAN in VASP 6.6.1, with its usual PAW potentials (In_d, Ga_d, Zn, O and F), at 600 eV and at the same k-point and structures. Where a filled level lies within 0.5 eV of the conduction edge, the lower of a singlet and a triplet is taken. A charged cell's PBEsol start warns of BRMIX, as it begins from neutral atoms.", "barrier_eV": 1.71}], "zero-point_change_eV": 0.02, "rates": {"100 °C": {"prefactor_THz": 2.1, "log10_of_the_rate_per_second": {"r²SCAN": -10.1, "HSE06": -10.3, "DD-PBE0": -10.1, "HISS": -10.1, "HSE06, relaxed": -10.4}, "range_in_decades": 0.3}, "250 °C": {"prefactor_THz": 2.4, "log10_of_the_rate_per_second": {"r²SCAN": -3.6, "HSE06": -3.8, "DD-PBE0": -3.6, "HISS": -3.6, "HSE06, relaxed": -3.8}, "range_in_decades": 0.2}, "400 °C": {"prefactor_THz": 2.5, "log10_of_the_rate_per_second": {"r²SCAN": 0.0, "HSE06": -0.1, "DD-PBE0": 0.0, "HISS": 0.0, "HSE06, relaxed": -0.2}, "range_in_decades": 0.1}}}], "barriers_of_the_other_hops_that_were_found,_in_r²SCAN_at_the_lower_cutoff_eV": [1.72, 1.95, 2.03, 3.36], "notes": ["While its hops were searched, it settled 0.35 eV under the first search's lowest form, in r²SCAN, and they start from there."]}], "note_on_the_runs": "A run of rough relaxations has up to four, with the time of all and the steps of the longest.", "run_times": ["rough r²SCAN relaxations of a search, in our DFT code, 10 runs (162 atoms): 321 to 1,509 s each on 4 vCPUs (AMD EPYC, Intel Xeon).", "rough r²SCAN bands, with their saddles and descents, in our DFT code, 21 runs (162 atoms): 632 to 6,288 s each on 4 vCPUs (AMD EPYC, AMD EPYC 9755, Intel Xeon).", "r²SCAN saddle search and single point, in our DFT code (162 atoms): 402 s on 8 vCPUs (Intel Xeon).", "single points in HSE06, DD-PBE0, HISS, with the search for lower states, in our DFT code, 2 runs (162 atoms): 38 to 41 s each on one H100.", "HSE06 saddle search and single point, in our DFT code (162 atoms): 25 s on one H100.", "r²SCAN relaxation and single point, in our DFT code (162 atoms): 266 s on 8 vCPUs (AMD EPYC 9755).", "HSE06 relaxation and single point, in our DFT code (162 atoms): 25 s on one H100.", "the whole cell's rough r²SCAN force constants, by finite differences, in our DFT code, 2 runs (162 atoms): 184 to 186 s each on one H100."]}